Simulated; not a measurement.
{"formula": "Ba3TbInS6", "space_group": "R-3c", "property": "effective masses", "method": {"name": "r²SCAN+rVV10 without spin–orbit coupling or phonons, as the bare bands' conductivity masses, averaged over each edge's carriers at 300 K", "program": "Our DFT code and BoltzTraP2 26.3.1", "known_error": "We have no test with 4f electrons in the core, and in our tests against HSE06 with spin–orbit coupling, r²SCAN's mean masses were 8% off for the electrons of 12 semiconductors and 13% off for the holes of nine, which were mostly too light."}, "notes": ["A carrier's mass is the harmonic mean over directions.", "The distance to the next band is the least at one k-point, among the states within 0.1 eV of the edge.", "Spin–orbit coupling on its heavy atoms can change the masses markedly.", "Real 4f levels, which are left out, can lie within the gap, and then take the place of a band edge.", "Coordinates of k are in the reciprocal axes of the conventional cell.", "The remaining notes are on the crystal's structure and ground state.", "Tb is calculated as trivalent, with its 4f electrons held in the core, so their moment and levels are left out. Its PAW file is pslibrary's, regenerated with an added f projector that was set by agreement with VASP.", "The gap in r²SCAN+rVV10 is usually too narrow, but the 4f levels that are left out, above all Pr's and Tb's, can really lie inside a wide gap, and make the real one narrower still."], "values": {"electron_mass_mₑ": 0.68, "electron_masses_by_direction_mₑ": {"in the ab plane": 1.1, "along c": 0.39}, "electron_density_of_states_mass_mₑ": 0.67, "effective_density_of_conduction_states_at_300_K_per_cm3": 1.4e+19, "conduction_bottom_at": "Γ", "distance_to_the_next_conduction_band_eV": 0.2, "hole_mass_mₑ": 1.8, "hole_masses_by_direction_mₑ": {"in the ab plane": 1.8, "along c": 1.8}, "hole_density_of_states_mass_mₑ": 4.7, "effective_density_of_valence_states_at_300_K_per_cm3": 2.6e+20, "valence_top_at": "zone-boundary point k = (0.5, 0.5, 0)", "distance_to_the_next_valence_band_eV": 0.0}, "structure": {"cell": {"a": 12.102, "c": 13.792}, "sites": [["Ba", "18e", 0.381, 0, 0.25], ["Tb", "6a", 0, 0, 0.25], ["In", "6b", 0, 0, 0], ["S", "36f", 0.0275, 0.1837, 0.3829]], "relaxed_in": "r²SCAN+rVV10", "starting_structure": "a guess, made by putting other elements into another crystal's structure, and relaxing or resizing it with learned potentials"}, "ground_state": {"method": "r²SCAN+rVV10", "program": "our DFT code", "energy_above_hull_meV_per_atom": 0, "magnetic_order_without_4f_moments": "none"}, "run_times": {"this_property": ["Our DFT code, r²SCAN+rVV10 single point with band energies, 6 runs (22 atoms, 3×3×3 k-mesh): from 14 s (bands at 16 k-points) to 82 s (bands at 253 k-points) on 16 vCPUs (Intel Xeon), summing to 5.2 min.", "BoltzTraP2, band interpolation and Boltzmann transport (22 atoms, 13 bands, 527 irreducible k-points): 10 s on 4 vCPUs (Intel Xeon).", "Together these used 84 vCPU-minutes."]}}